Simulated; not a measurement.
{"formula": "Ag2PdF4", "space_group": "P2_1/c", "property": "orbital make-up of the electronic states", "method": {"name": "r²SCAN, with Löwdin's projections of the states", "program": "our DFT code", "known_error": "In our tests on 61 crystals, our DFT code and VASP agreed within 0.05 eV on a centre and 1 point on a share nine times in ten, but another choice of orbitals often changes a share by 10 to 60% of itself, and typically moves a centre by 0.1 eV, or by 0.3 for an early metal's d and 0.7 for a metal's p."}, "notes": ["Our DFT code projects the states on free atoms' orbitals, made orthogonal by Löwdin's method, and our own script averages over energy, so counts and shares are approximate.", "A shell's centre is the mean energy of the middle 80% of its filled states, over all its element's atoms, and its marks are the means around their 10% and 90% points. Its count includes its share of the bonds, so a formally empty shell has one too.", "What a shell has below the lowest energy that is counted, as in the 2s bands of N, O and F, is left out, so its count can be short.", "Energies are from the valence-band top, and states are counted down to −12 eV. A shell may have gaps between its marks, so its centre is a mean and needn't be a level. Weight in a distant band can pull a mark far out, and the centre too.", "The shares of the highest filled and the lowest empty state are means over any states that are degenerate with them. Those within 0.3 eV can differ, since a flatter band nearby can outweigh that state.", "The rest of the states lies in shells that aren't named, such as most elements' outer s, or in no orbital, as between the atoms. Most metals' empty p shells aren't projected on, so their neighbours' counts and shares take in part of that weight.", "The remaining notes are on the crystal's structure and ground state.", "r²SCAN puts Cu's and Ag's filled d levels too high, so such a compound's gap is typically 1 to 2 eV too narrow, and can close."], "caution": "The crystal's structure or ground state is in some doubt; see the notes after the results.", "structure": {"cell": {"a": 3.824, "b": 8.827, "c": 5.962, "beta": 95.3}, "sites": [["Ag", "4e", 0.3219, 0.1667, 0.6586], ["Pd", "2a", 0, 0, 0], ["F", "4e", 0.2007, 0.706, 0.5221], ["F", "4e", 0.2775, 0.0505, 0.2858]], "relaxed_in": "r²SCAN", "starting_structure": "a guess, made by putting other elements into another crystal's structure, and relaxing or resizing it with learned potentials"}, "values": {"filled_shells": {"Ag 4d": {"electrons_per_atom": 9.9, "centre_eV": -1.47, "lower_mark_eV": -3.1, "upper_mark_eV": -0.8}, "Pd 4d": {"electrons_per_atom": 8.4, "centre_eV": -2.14, "lower_mark_eV": -6.0, "upper_mark_eV": -0.6}, "F 2p": {"electrons_per_atom": 5.6, "centre_eV": -4.59, "lower_mark_eV": -6.2, "upper_mark_eV": -1.8}}, "shares_within_0.3_eV_of_the_valence_band_top_percent": {"Ag 4d": 45, "Pd 4d": 35, "F 2p": 16, "the rest": 4}, "shares_within_0.3_eV_of_the_conduction_band_bottom_percent": {"Pd 4d": 59, "F 2p": 29, "Ag 4d": 2, "the rest": 10}, "shares_of_the_highest_filled_state_percent": {"Pd 4d": 41, "Ag 4d": 39, "F 2p": 17, "the rest": 3}, "shares_of_the_lowest_empty_state_percent": {"Pd 4d": 62, "F 2p": 26, "Ag 4d": 1, "the rest": 10}}, "ground_state": {"method": "r²SCAN", "program": "our DFT code", "energy_above_hull_meV_per_atom": 0, "magnetic_order": "none"}, "notes_on_the_results": {"notes": ["The remaining notes are on the crystal's structure and ground state.", "The crystal's relaxation began in space group P-1 with 14 atoms in the primitive cell, and ended within 0.03 Å of the higher symmetry of space group P2_1/c.", "Learned potentials relaxed some other structures of this formula and put them higher, and DFT didn't calculate them, so one may still be lower."]}, "run_times": {"this_property": ["Our DFT code, r²SCAN single point with density of states (14 atoms, 105 k-points, 1,050-point k-mesh for the density of states): 30 s on 16 vCPUs (AMD EPYC)."]}}